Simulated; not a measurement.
{"title": "Electromigration barriers: the Pt vacancy in PtAl2", "crystal": {"formula": "PtAl2", "structure": "fluorite", "space group": "Fm-3m (225)", "r²SCAN conventional cell's edges in Å, and its angles": [5.906, 5.906, 5.906, 90.0, 90.0, 90.0]}, "method": "Plane-wave PAW DFT in our DFT code, in a periodic cell of 96 sites, at the perfect crystal's lattice at 0 K, with no spin–orbit coupling or zero-point energy. The learned potential PET-MAD proposed the starting structures, and gives none of the values. Structures and vibrations are r²SCAN's, without spin, with 0.25 eV of Gaussian smearing and k-points about 0.19 Å⁻¹ apart. Energies are single points on an interpolated mesh that is three times as fine, extrapolated from 0.15 eV of smearing to none, each with a search for lower electronic and magnetic states at 0.38 Å⁻¹. PBEsol and RPBE take those structures, scaled to their own volumes of the crystal. The smooth cutoff's middle is 570 eV in r²SCAN and 360 eV in the others. Each energy is corrected to zero pressure, by r²SCAN's stress and bulk modulus.", "lab_check": "This method missed its lab check. The main method differed from the measured values of 12 energies of vacancies' formation and migration by 12% on average; 5 elements' activation energies of self-diffusion by 3% on average; 5 elements' diffusion coefficients at high temperatures by a factor of 6.9 on average (all too low); 7 tracers' activation energies in compounds by 27% on average (5 too high); and 4 tracers' diffusion coefficients in compounds by a factor of 110 on average (all too low). Those are in Al, Co, Cu, Mo, MoSi2, Ni2Si, Ni3Al, NiAl, TiAl and W, and we found no firm value for Ru, Rh or Ir. Only the compounds' tracers were outside our limits. Compounds were taken as exactly stoichiometric, though a slight excess of one element can move their energies by more than these misses.", "our_tests": "In r²SCAN, in five or six crystals of high symmetry, cells of over twice the size moved 24 single defects' formation energies by 2% on average (0.13 eV at most), and 10 vacancies' barriers by 2% (0.08 eV). One of those cells' 9 searches for an interstitial missed its lowest form, by 0.2 eV. Denser k-points moved such energies by under 1% on average, and prefactors by up to threefold. A second search, on another potential, repeated 20 of 20 defects' barriers, and VASP's single points differed on 13 by under 1% on average (0.04 eV at most). A search can still miss a lower form or route. ", "about": "As this defect travels it carries 1 Pt atom the other way. A migration barrier is the highest saddle of the lowest route found on which the defect advances without end, over the lowest form that has the same atoms, which needn't lie on that route. How much it carries depends on its number too, so the activation energy adds its formation energy, with atoms taken from or given to the bulk. That is an effective energy at 300 °C, with the chemical potentials that the bulk's single defects set at the exact composition. Rates are from classical harmonic transition-state theory, with the forms in equilibrium with each other, and are poor for barriers under about 0.15 eV. All methods use r²SCAN's vibrations of all the free atoms, in which any mode under 1.0 THz counts as that, but for a saddle's unstable one. Diffusion is that of a walk on the listed hops. A hop with no prefactor of its own takes that of r²SCAN's limiting one, and a form with no vibrations of its own takes the entropy of r²SCAN's lowest. The walk's count of parallel paths can be threefold off. The temperatures stand for a working chip, an accelerated test and the hottest step in making its wiring, at zero pressure. The current's force isn't calculated here. Lengths are in Å, volumes in Å³, charges in e and moments in μB. Bader charges are rough, and are left out where the program found their basins unstable.", "search": {"about": "The potential tried hops of near atoms of either element into an empty site, and of two in a chain where one alone fell back. The defect had to stay within about 5 Å across, with at most three further misplaced atoms or empty sites. It sought no saddle over 7 eV. r²SCAN screened the likely hops by single points, and refined the lowest routes by climbing-image elastic bands.", "on the potential": {"forms": 32, "elastic bands": 160}, "in r²SCAN": {"single points": 12, "relaxations": 4, "elastic bands": 4}}, "effective formation energy of its lowest form, eV": {"r²SCAN": 1.8, "PBEsol": 1.59, "RPBE": 1.61, "spread": "0.20 eV, or 12% of their mean size"}, "supercell": [[-11.8111, 0.0, 0.0], [0.0, 0.0, -11.8111], [0.0, -11.8111, 0.0]], "perfect crystal, in r²SCAN": {"Al": {"mean Bader charge": 2.01, "mean Bader volume": 6.7}, "Pt": {"mean Bader charge": -4.03, "mean Bader volume": 38.2}}, "forms, with energies over each method's lowest": [{"form": 1, "energy, eV": {"r²SCAN": 0.0, "PBEsol": 0.0, "RPBE": 0.0}, "in r²SCAN": {"parts": [{"part": "Pt vacancy", "neighbours": {"Al": "8 at 2.58"}, "neighbours in the perfect cell": {"Al": "8 at 2.56"}, "neighbours' mean Bader charges": {"Al": 1.72}}], "structure": {"elements, in order": "Al64Pt31", "positions": [[-10.3231, -7.3705, -7.3703], [-7.3855, -4.4325, -4.4325], [-4.4352, -7.3845, -7.3842], [-1.4646, -4.4361, -4.4358], [-1.474, -4.423, -7.3846], [-10.3469, -1.4696, -4.4359], [-10.3373, -1.4825, -7.3845], [-7.3885, -10.3229, -4.436], [-1.474, -7.3845, -4.4231], [-10.3466, -4.436, -1.4696], [-10.3468, -4.4358, -4.4361], [-7.3853, -1.4731, -1.4728], [-10.3372, -7.3845, -1.4823], [-7.3888, -4.436, -10.3229], [-7.3888, -4.4359, -7.394], [-4.4257, -1.4731, -4.4325], [-4.4223, -1.4698, -7.3941], [-1.4737, -10.3322, -4.423], [-1.4874, -10.3457, -7.3712], [-10.3374, -7.3845, -4.423], [-7.3888, -7.3941, -4.436], [-4.4259, -4.4326, -1.4729], [-4.4257, -4.4328, -4.4325], [-1.4645, -1.4696, -1.4696], [-1.4645, -1.4698, -4.4358], [-10.3373, -10.3322, -1.4824], [-10.3373, -10.3325, -4.4232], [-7.3888, -7.394, -1.4695], [-4.4225, -7.3943, -1.4696], [-1.474, -4.423, -10.3322], [-1.4645, -4.4358, -1.4697], [-10.3373, -1.4826, -10.3323], [-10.3468, -1.4697, -1.4698], [-7.3758, -10.3321, -10.332], [-1.4871, -7.3713, -10.3454], [-10.3372, -4.423, -7.3846], [-10.3374, -4.4232, -10.3321], [-7.3887, -1.4694, -7.3942], [-7.3759, -10.3323, -7.3844], [-4.4223, -7.394, -4.436], [-7.3853, -1.4729, -4.4327], [-4.4225, -10.3227, -1.4696], [-4.4223, -10.3227, -4.4359], [-1.4738, -7.3847, -1.4824], [-7.3854, -4.4327, -1.4728], [-4.4226, -1.4697, -10.3228], [-4.4258, -1.4728, -1.4728], [-1.4866, -10.3451, -10.345], [-1.4738, -10.3324, -1.4824], [-10.3235, -7.3708, -10.3461], [-7.3759, -7.3846, -10.3322], [-4.4223, -4.4361, -7.3939], [-4.4226, -4.4358, -10.3228], [-1.4741, -1.4826, -7.3846], [-1.4739, -1.4823, -10.3322], [-10.3239, -10.3458, -7.3711], [-10.3245, -10.3453, -10.3452], [-7.3759, -7.3846, -7.3845], [-7.3886, -10.3227, -1.4696], [-4.4353, -7.3846, -10.3322], [-7.3886, -1.4698, -10.3226], [-4.4353, -10.3321, -7.3845], [-4.4353, -10.3323, -10.3321], [-1.4879, -7.3705, -7.3706], [-5.9055, -8.8583, -8.8582], [-2.9238, -5.9347, -8.8588], [-0.0001, -2.9527, -8.8584], [-2.9238, -8.8584, -5.9346], [-0.0001, -5.9343, -5.9344], [0.0, -8.8585, -2.9527], [-8.8874, -5.9346, -8.8584], [-5.9055, -2.9529, -8.8583], [-2.9239, 0.0292, -8.8587], [-8.8873, -8.8588, -5.9345], [-5.9056, -5.9068, -5.9068], [-2.9516, -2.9527, -5.9069], [-0.0001, 0.0287, -5.9347], [-5.9055, -8.8584, -2.9528], [-2.9516, -5.9071, -2.9523], [-0.0001, -2.953, -2.9527], [-2.9237, -8.8587, 0.0292], [-0.0002, -5.9347, 0.0289], [-8.8874, 0.029, -8.8585], [-8.8595, -2.9525, -5.907], [-5.9052, 0.0011, -5.907], [-8.8597, -5.9069, -2.9527], [-5.9055, -2.9528, -2.9527], [-2.9515, 0.0013, -2.9526], [-8.8873, -8.8586, 0.0291], [-5.9054, -5.907, 0.0013], [-2.9516, -2.9526, 0.0014], [-0.0003, 0.0289, 0.029], [-8.8595, 0.0012, -2.9526], [-8.8597, -2.9528, 0.0014], [-5.9056, 0.0013, 0.0014]]}}}, {"form": 2, "energy, eV": {"r²SCAN": 1.64, "PBEsol": 1.42, "RPBE": 1.56}, "in r²SCAN": {"parts": ["Pt vacancy", "Pt vacancy", {"part": "Pt interstitial", "neighbours": {"Al": "2 at 2.50, 4 at 2.63, 2 at 2.73", "Pt": "2 at 2.90, 2 at 2.99"}}], "the parts' distances from each other": [4.18, 2.88, 2.88]}}, {"form": 3, "energy, eV": {"r²SCAN": 1.66, "PBEsol": 1.66, "RPBE": 1.54}, "in r²SCAN": {"parts": ["Al vacancy", "Pt vacancy", {"part": "Al interstitial", "neighbours": {"Al": "1 at 2.62, 2 at 2.66, 2 at 2.74, 1 at 2.77, 1 at 2.88", "Pt": "2 at 2.65, 1 at 2.96, 2 at 3.04"}}], "the parts' distances from each other": [2.56, 2.33, 2.89]}}, {"form": 4, "energy, eV": {"r²SCAN": 2.83, "PBEsol": 2.57, "RPBE": 2.58}, "in r²SCAN": {"parts": ["Pt vacancy", "Pt vacancy", "Pt on Al's site", {"part": "Al interstitial", "neighbours": {"Pt": "1 at 2.47, 3 at 2.71, 1 at 3.03", "Al": "1 at 2.62, 2 at 2.66, 2 at 2.69, 2 at 2.71"}}], "the parts' distances from each other, from an antisite's lattice site": [4.18, 2.56, 3.03, 2.56, 3.03, 2.67]}}], "hops, with energies likewise": [{"hop": 1, "from form": 1, "to form": 3, "moves": ["Al goes 2.33 Å along about ⟨111⟩, from Al's site to off the sites"], "saddle, eV": {"r²SCAN": 1.69, "PBEsol": 1.66, "RPBE": 1.51}}, {"hop": 2, "from form": 1, "to form": 2, "moves": ["Pt goes 2.85 Å along about ⟨010⟩, from Pt's site to off the sites"], "saddle, eV": {"r²SCAN": 2.85, "PBEsol": 2.71, "RPBE": 2.58}, "r²SCAN Vineyard prefactor from form 1, THz": 2.4}, {"hop": 3, "from form": 4, "to form": 3, "moves": ["Pt goes 2.26 Å along about ⟨-111⟩, from Al's site to Pt's site"], "saddle, eV": {"r²SCAN": 2.91, "PBEsol": 2.73, "RPBE": 2.7}, "r²SCAN Vineyard prefactor from form 1, THz": 12.0}], "directions": {"in any direction": {"the hops in one period of r²SCAN's route, each in some orientation and sense": [2, 2], "limiting hop": {"r²SCAN": 2, "PBEsol": 2, "RPBE": 2}, "migration barrier, eV": {"r²SCAN": 2.85, "PBEsol": 2.71, "RPBE": 2.58, "spread": "0.27 eV, or 10% of their mean size"}, "activation energy, with its formation, eV": {"r²SCAN": 4.65, "PBEsol": 4.3, "RPBE": 4.2, "spread": "0.45 eV, or 10% of their mean size"}, "r²SCAN migration volume": 6.0, "rates": {"r²SCAN unstable mode, i THz": 2.4, "r²SCAN Vineyard prefactor from form 1, in the fixed cell, THz": 2.4, "prefactor with thermal expansion, as used, THz": 14.0, "log10 of the passages over one such saddle each way, per second, over the number of defects in the lowest form": {"100 °C": {"r²SCAN": -25.4, "PBEsol": -23.4, "RPBE": -21.7, "spread": 3.7}, "300 °C": {"r²SCAN": -11.9, "PBEsol": -10.7, "RPBE": -9.6, "spread": 2.3}, "400 °C": {"r²SCAN": -8.2, "PBEsol": -7.1, "RPBE": -6.2, "spread": 2.0}}}, "log10 of the defect's own diffusion coefficient at 300 °C, in cm²/s": {"r²SCAN": -26.2, "PBEsol": -24.8, "RPBE": -24.0}, "limiting saddle, in r²SCAN": {"moving atoms": [{"element": "Pt", "off the straight line": 0.12, "neighbours": {"Al": "4 at 2.40"}, "Bader charge": -2.4, "Bader volume": 32.8}], "structure": {"elements, in order": "Al64Pt31", "positions": [[-10.2448, -7.3447, -7.3657], [-7.4177, -4.3723, -4.4068], [-4.665, -7.4493, -7.1135], [-1.4516, -4.4401, -4.4358], [-1.4533, -4.458, -7.3552], [-10.3583, -1.4595, -4.4288], [-10.3588, -1.4763, -7.4142], [-7.3804, -10.3212, -4.4311], [-1.4729, -7.3696, -4.422], [-10.3442, -4.4041, -1.4742], [-10.3442, -4.4042, -4.4313], [-7.3822, -1.4509, -1.468], [-10.332, -7.3874, -1.4902], [-7.4021, -4.4127, -10.3454], [-7.402, -4.4128, -7.3712], [-4.3939, -1.4718, -4.4504], [-4.4269, -1.4832, -7.3902], [-1.4873, -10.313, -4.4344], [-1.5074, -10.4042, -7.3744], [-10.3321, -7.3874, -4.4153], [-7.3964, -7.4011, -4.413], [-4.428, -4.4218, -1.4991], [-4.428, -4.4218, -4.4063], [-1.4989, -1.4799, -1.4592], [-1.4989, -1.4799, -4.4463], [-10.3401, -10.3287, -1.483], [-10.3402, -10.3287, -4.4225], [-7.3963, -7.4011, -1.4926], [-4.4011, -7.379, -1.5187], [-1.4532, -4.458, -10.3615], [-1.4516, -4.44, -1.4697], [-10.3588, -1.4762, -10.3024], [-10.3583, -1.4595, -1.4767], [-7.359, -10.3076, -10.3175], [-1.1692, -7.5351, -10.3992], [-10.3195, -4.4069, -7.3853], [-10.3195, -4.4069, -10.3313], [-7.3859, -1.4551, -7.4192], [-7.359, -10.3076, -7.399], [-4.4012, -7.3789, -4.3868], [-7.3822, -1.4509, -4.4374], [-4.3988, -10.3021, -1.4454], [-4.3988, -10.3022, -4.46], [-1.473, -7.3696, -1.4834], [-7.4177, -4.3723, -1.4987], [-4.4269, -1.4832, -10.3264], [-4.3938, -1.4717, -1.4551], [-1.5074, -10.4042, -10.3421], [-1.4874, -10.313, -1.4711], [-10.2448, -7.3447, -10.3509], [-7.4121, -7.3634, -10.3327], [-4.4835, -4.4411, -7.3505], [-4.4835, -4.441, -10.3661], [-1.4797, -1.5053, -7.3794], [-1.4796, -1.5053, -10.3372], [-10.3666, -10.302, -7.3807], [-10.3665, -10.302, -10.3359], [-7.412, -7.3634, -7.3838], [-7.3804, -10.3212, -1.4743], [-4.665, -7.4494, -10.6031], [-7.3859, -1.4551, -10.2974], [-4.4198, -10.362, -7.4017], [-4.4198, -10.362, -10.3148], [-1.1693, -7.5352, -7.3174], [-5.8674, -8.827, -8.8583], [-3.0189, -7.5, -8.8584], [-0.0487, -3.0053, -8.8583], [-2.902, -8.8411, -5.982], [0.0321, -5.9117, -5.931], [-0.0101, -8.8567, -2.9527], [-8.8573, -5.8896, -8.8583], [-5.8827, -2.991, -8.8583], [-2.928, -0.0308, -8.8583], [-8.8745, -8.8688, -5.9224], [-5.9564, -5.8578, -5.8395], [-2.9558, -3.0172, -5.9478], [-0.0036, 0.0147, -5.9247], [-5.8872, -8.8689, -2.9527], [-2.9312, -5.8864, -2.9527], [-0.0156, -2.9324, -2.9528], [-2.9019, -8.841, 0.0766], [0.0321, -5.9117, 0.0254], [-8.9001, 0.0607, -8.8583], [-8.8721, -2.9045, -5.9135], [-5.8997, 0.0036, -5.9119], [-8.87, -5.8923, -2.9528], [-5.8961, -2.9059, -2.9527], [-2.9521, 0.0206, -2.9528], [-8.8745, -8.8688, 0.0168], [-5.9565, -5.8577, -0.066], [-2.9557, -3.0172, 0.0422], [-0.0036, 0.0148, 0.0192], [-8.8635, 0.003, -2.9528], [-8.8722, -2.9045, 0.008], [-5.8997, 0.0037, 0.0064]]}}}}, "for reference, copper's vacancy, calculated alike": {"migration barrier, eV": {"r²SCAN": 0.81, "PBEsol": 0.82, "RPBE": 0.69}, "activation energy, with its formation, eV": {"r²SCAN": 1.96, "PBEsol": 2.07, "RPBE": 1.68}}, "run_times": ["r²SCAN relaxation of the crystal, and its stresses in each functional, in our DFT code (3 atoms): 39 s on 16 vCPUs (AMD EPYC).", "r²SCAN relaxation in our DFT code, 5 runs (95 to 96 atoms): 9 to 14 s each on one H200.", "r²SCAN single point, with a search for lower electronic states, in our DFT code, 8 runs (95 to 96 atoms): 14 to 16 s each on one H200.", "PBEsol single point, with a search for lower electronic states, in our DFT code, 8 runs (95 to 96 atoms): 10 to 18 s each on one H200.", "RPBE single point, with a search for lower electronic states, in our DFT code, 8 runs (95 to 96 atoms): 10 to 13 s each on one H200.", "r²SCAN vibrations in our DFT code, 4 runs (95 to 96 atoms): 13 to 552 s each on one H200.", "search for forms and paths on a learned potential (95 atoms): 1,489 s on 16 vCPUs (AMD EPYC).", "r²SCAN single points on proposed structures in our DFT code, 2 runs (95 atoms): 17 s each on one H200.", "r²SCAN climbing-image elastic band in our DFT code, 4 runs (95 atoms): 27 to 38 s each on one H200.", "r²SCAN vibrations, for some of the atoms, in our DFT code, 6 runs (95 atoms): 4,402 to 13,852 s each on 16 vCPUs (AMD EPYC, Intel Xeon, Intel Xeon 6975P-C, Intel Xeon Platinum 8259CL)."]}